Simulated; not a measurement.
{"title": "Diffusion of Ag through WSi₂, as an interstitial", "series": ["Ag in silicides, between the sites", "Guests in WSi₂, between the sites"], "method": "Plane-wave PAW DFT in our DFT code, in a neutral periodic cell of the ideal crystal, of fixed size, at 0 K, with no zero-point energy or spin–orbit coupling. The learned potential PET-OMat-S 1.0 proposed starting structures, and gives none of the values. r²SCAN relaxed them with quicker settings: a 2×2×2 k-mesh, a smearing of 0.2 eV, coarser grids, larger cores for a host's late metals, and plane waves that fade out around 390 eV. r²SCAN's energies are single points at those structures, on a 5×5×5 mesh (interpolated from a coarser one) with that cutoff at 450 eV and a search for lower electronic and magnetic states, and are extrapolated from a smearing of 0.1 eV to none. PBEsol, RPBE and optB86b-vdW gave single points on the coarse mesh, with spin only where r²SCAN has moments and with those structures stretched to each one's own lattice, and take r²SCAN's correction for the mesh.", "search": "The potential found 6 forms and tried 47 paths between them. r²SCAN then made 10 relaxations, screened the saddles that could matter by single points, and made 7 climbing-image elastic bands, from bent starts. No saddle's vibrations were calculated. The search lets the guest push out a host atom that stays near, but adds no other defect to the ideal crystal. This is diffusion through the perfect lattice, while in a real film grain boundaries are often much faster.", "definitions": "The migration barrier is the highest saddle of the lowest path found on which the guest can travel without end, over the defect's lowest form. The highest saddle over the guest's own element is the solution energy plus the barrier. The guest comes from face-centred cubic Ag. A relaxation volume is by how much the defect would swell the crystal at a fixed shape (which the bulk modulus also assumes), and directions are on the conventional cell's three axes.", "known_errors": "Interstitials' barriers in compounds haven't been checked against measurements. In tests, a final mesh 1.6 times as dense moved 9 barriers by 0.01 eV on average (0.4% of their size, and 0.03 eV at most), and 21 vacancies' formation energies by 0.03 eV on average (1.4% of their size, and 0.13 eV at most). Cells of twice the size moved 14 barriers by 0.09 eV on average (3.0% of their size, and 0.39 eV at most), and 12 vacancies' formation energies by 0.07 eV on average (2.3% of their size, and 0.29 eV at most). VASP in our DFT code's place moved 7 barriers by 0.01 eV on average (0.3% of their size, and 0.02 eV at most), and 4 vacancies' formation energies by 0.01 eV on average (0.3% of their size, and 0.02 eV at most). The search can miss a lower path or form. Of 53 routes that a test searched again, twice as hard and with other potentials, 4 ended with a saddle or a resting form over 0.1 eV lower, and 2 with one that much higher, by up to 23% of the barrier. ", "host": {"name": "WSi₂", "structure": "tetragonal MoSi₂ type", "space_group": "I4/mmm (139)", "r²SCAN lattice constants, Å": [3.212, 3.212, 7.804], "r²SCAN bulk modulus, GPa": 234, "supercell": "192 sites, at least 15.03 Å from their images", "formation energy, eV per atom": {"r²SCAN": -0.31, "PBEsol": -0.45, "RPBE": -0.3, "optB86b-vdW": -0.31}, "r²SCAN mean Bader charges, e": {"W": 0.09, "Si": -0.05}, "r²SCAN chemical potentials, in eV from the pure elements'": {"W-rich": {"W": 0.0, "Si": -0.47}, "Si-rich": {"W": -0.93, "Si": 0.0}}}, "values": {"migration barrier, eV": {"r²SCAN": 2.73, "PBEsol": 2.8, "RPBE": 2.57, "optB86b-vdW": 2.65}, "solution energy, eV": {"r²SCAN": 7.3, "PBEsol": 6.9, "RPBE": 6.92, "optB86b-vdW": 6.73}, "highest saddle over the guest's own element, eV": {"r²SCAN": 10.03, "PBEsol": 9.7, "RPBE": 9.49, "optB86b-vdW": 9.38}, "directions": "That barrier is for travel within the (0 0 1) plane or any equivalent.", "migration barrier in all three dimensions (an upper bound), eV": {"r²SCAN": 3.38, "PBEsol": 3.43, "RPBE": 3.15, "optB86b-vdW": 3.22}, "agreement": "r²SCAN, PBEsol, RPBE and optB86b-vdW put the migration barrier from 2.57 to 2.80 eV, a spread of 8% of r²SCAN's value."}, "rates": {"about": "Each is log₁₀ of a rate in s⁻¹, as ν exp(−E/kT) with that functional's energy. ν is 5.5 THz, the frequency in a sine-shaped well of the limiting hop's r²SCAN height, length and mass. That leaves out the entropy and the number of equivalent hops, which can add two or more decades, and an error of 0.1 eV is 0.75 decades at 400 °C.", "one interstitial's passages over the highest saddle": {"100 °C": {"r²SCAN": -24.2, "PBEsol": -25.1, "RPBE": -21.9, "optB86b-vdW": -23.1}, "400 °C": {"r²SCAN": -7.7, "PBEsol": -8.2, "RPBE": -6.5, "optB86b-vdW": -7.1}, "800 °C": {"r²SCAN": -0.1, "PBEsol": -0.4, "RPBE": 0.7, "optB86b-vdW": 0.3}}}, "the lowest form, in r²SCAN": {"form": "The guest lies off the sites, 1.74 Å from the nearest.", "guest's nearest atoms' distances, Å": {"Si": [2.21, 2.21, 2.21, 2.21], "W": [2.65, 2.65, 2.65, 2.65]}, "guest's Bader charge, e": -1.96, "guest's Bader volume, Å³": 17.4, "guest's moment, μB": 0.0, "relaxation volume, Å³": 26.5, "atoms around the guest (x y z from it, Å)": "Si 0.00 2.10 -0.68; Si -2.10 0.00 0.68; Si 2.10 0.00 0.68; Si 0.00 -2.10 -0.68; W 0.00 -1.72 2.02; W 0.00 1.72 2.02; W 1.71 0.00 -2.02; W -1.72 0.00 -2.02"}, "the highest saddle, in r²SCAN": {"on a hop in which": "an atom of Si moves 1.85 Å and the guest moves 1.79 Å", "guest's nearest atoms' distances, Å": {"Si": [2.18, 2.18, 2.37, 2.39], "W": [2.5, 2.64, 2.7]}, "guest's moment, μB": 0.0, "relaxation volume, Å³": 30.6, "atoms around the guest (x y z from it, Å)": "Si -1.76 -1.28 0.13; Si 1.88 0.56 0.96; Si -0.23 2.31 -0.48; Si -2.02 0.81 1.00; W 1.56 0.56 -1.87; W -0.27 -1.24 2.32; W -1.96 0.51 -1.77; W -0.24 2.12 2.20; Si -0.21 -1.11 -2.90; Si 1.34 -2.67 0.89; Si 2.97 -1.16 -0.47"}, "path": {"about": "Energies here are r²SCAN's with the quicker settings, over form A, which is the lowest with the final ones. These hops can be repeated without end, and each round advances the guest by 3.21 Å along [0 1 0] on average.", "forms": {"A": {"energy, eV": 0.0, "form": "The guest lies off the sites, 1.74 Å from the nearest."}, "B": {"energy, eV": 0.57, "form": "The guest is on a site of Si, 0.42 Å from its centre. An atom of Si (2.2 Å from the guest) lies off the sites, 2.16 Å from an atom of Si."}}, "hops": [{"from": "A", "to": "B", "in which": "an atom of Si moves 1.85 Å and the guest moves 1.79 Å", "top, eV": 2.73}, {"from": "B", "to": "A", "in which": "an atom of Si moves 1.85 Å and the guest moves 1.79 Å", "top, eV": 2.73}]}, "run_times": ["r²SCAN relaxation of the perfect supercell, in our DFT code (192 atoms): 130 s on 16 vCPUs (AMD EPYC).", "r²SCAN single points at the full cutoff, on the fine mesh with a search for lower electronic states, and on the coarse mesh, in our DFT code, 4 runs (192 to 193 atoms): 738 to 1,083 s each on 32 vCPUs (AMD EPYC, Intel Xeon).", "single points in PBEsol, RPBE, optB86b-vdW, in our DFT code, 2 runs (192 to 193 atoms): 273 to 1,326 s each on 8 vCPUs (AMD EPYC).", "relaxations of a reference crystal or molecule in each functional, in our DFT code, 8 runs (1 to 8 atoms): 5 to 49 s each on 8 vCPUs (AMD EPYC, Intel Xeon).", "a search for forms and paths with the learned potential PET-OMat-S 1.0, which only proposes structures (193 atoms): 1,181 s on 8 vCPUs (AMD EPYC).", "a stretch of the search for the lowest path, which is many r²SCAN relaxations and elastic bands, in our DFT code, 3 runs (193 atoms): 1,312 to 2,940 s each on 16 vCPUs (AMD EPYC)."]}